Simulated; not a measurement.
{"material": "amorphous Al₆₉Si₃₁ oxide", "family": "silicate, aluminate and oxynitride glasses", "design": {"Al": 69, "Mg": 0, "Sr": 0, "La": 0, "Y": 0, "Sc": 0, "Ta": 0, "Ti": 0, "nitrogen": 0}, "nominal_atomic_percent": {"Al": 25.99, "Si": 11.68, "O": 62.34}, "method": "One small cell of this glass, which a learned potential quenched from the melt. r²SCAN in the DFT code relaxed the atoms without spin, in a cell whose volume the potential had set, and HSE06 was run on the result. A gap lies between a cell's highest filled and lowest empty levels at Γ, so tail and defect states count. The formation energy is from the elements' crystals and O₂ and N₂ molecules, with no correction. The quench is many orders of magnitude faster than any real melt's, and the glass has no hydrogen or pores, so a deposited film may be denser or lighter. This composition may crystallise or unmix when it is really melted.", "check_against_measurements": "None of these values has been checked against measurements.", "atoms_in_the_cell": {"Al": 20, "O": 48, "Si": 9}, "shows_crystalline_order": false, "formation_energy_ev_per_atom": -3.035, "r2scan_gap_ev": 4.751, "hse06_gap_ev": 5.877, "relaxation": {"converged": true, "steps": 5, "energy_change_ev": -0.062, "largest_force_left_ev_per_angstrom": 0.03}, "structure_from_the_learned_potential": {"cubic_cell_side_angstrom": 9.868, "positions_angstrom": {"Al": [[3.107, 3.538, 2.865], [4.656, 4.192, 0.694], [1.71, 7.954, 4.661], [5.765, 6.28, 6.338], [7.036, 1.298, 4.115], [0.843, 6.778, 9.128], [2.127, 0.029, 6.233], [2.054, 0.557, 2.472], [9.356, 0.017, 5.797], [8.779, 8.708, 8.828], [7.088, 0.752, 7.147], [2.072, 2.496, 5.207], [9.309, 2.079, 1.93], [9.412, 9.396, 2.687], [3.305, 6.04, 8.226], [5.845, 3.802, 8.203], [7.987, 4.122, 0.534], [4.374, 9.16, 3.749], [2.32, 8.933, 9.337], [5.268, 6.103, 3.273]], "O": [[6.762, 5.342, 7.518], [3.652, 3.465, 4.556], [3.131, 9.065, 5.004], [5.328, 3.307, 6.616], [0.482, 0.748, 1.613], [6.755, 7.612, 5.871], [8.504, 9.529, 7.321], [0.612, 8.6, 9.253], [5.585, 5.236, 4.843], [4.244, 6.605, 6.952], [1.235, 8.932, 3.219], [4.185, 1.679, 9.01], [0.843, 8.658, 6.069], [2.708, 7.233, 9.391], [2.806, 0.227, 0.654], [8.62, 8.201, 1.685], [5.433, 0.239, 7.049], [6.242, 3.836, 0.086], [8.382, 1.085, 3.035], [9.479, 6.115, 3.042], [7.854, 1.192, 5.634], [0.85, 1.181, 5.653], [6.148, 9.535, 4.066], [8.107, 2.267, 0.678], [3.894, 0.543, 2.628], [4.181, 4.676, 8.934], [9.45, 3.812, 1.837], [0.622, 5.841, 0.654], [6.967, 7.034, 3.336], [5.749, 1.068, 0.978], [9.201, 5.484, 6.401], [3.699, 2.774, 1.314], [7.582, 9.673, 9.625], [8.654, 8.81, 4.378], [6.093, 2.719, 4.089], [8.837, 6.93, 8.534], [4.606, 4.838, 2.296], [1.96, 2.135, 3.392], [6.858, 2.014, 8.372], [1.548, 5.816, 7.722], [3.206, 1.581, 6.367], [2.921, 9.596, 7.837], [7.54, 5.671, 1.277], [1.349, 3.851, 5.947], [4.371, 7.524, 3.286], [8.711, 4.339, 8.825], [1.575, 6.305, 5.057], [1.94, 4.758, 2.658]], "Si": [[4.092, 0.92, 7.586], [7.129, 8.248, 4.48], [8.394, 5.515, 7.802], [0.544, 5.151, 2.078], [8.219, 6.751, 2.219], [0.975, 5.363, 6.192], [4.132, 1.229, 0.857], [5.188, 3.611, 5.058], [7.024, 1.281, 9.86]]}}, "structure_relaxed_by_dft": {"cubic_cell_side_angstrom": 9.868, "positions_angstrom": {"Al": [[3.094, 3.522, 2.877], [4.655, 4.208, 0.696], [1.72, 7.953, 4.68], [5.752, 6.275, 6.339], [7.064, 1.302, 4.122], [0.845, 6.78, 9.12], [2.128, 0.037, 6.236], [2.055, 0.543, 2.479], [9.362, 0.006, 5.82], [8.777, 8.701, 8.836], [7.078, 0.763, 7.133], [2.033, 2.5, 5.213], [9.334, 2.076, 1.921], [9.426, 9.392, 2.694], [3.298, 6.033, 8.207], [5.836, 3.792, 8.217], [7.994, 4.116, 0.528], [4.389, 9.174, 3.759], [2.331, 8.924, 9.322], [5.278, 6.113, 3.276]], "O": [[6.747, 5.355, 7.535], [3.641, 3.473, 4.565], [3.129, 9.085, 4.997], [5.331, 3.316, 6.62], [0.491, 0.731, 1.608], [6.709, 7.624, 5.849], [8.472, 9.515, 7.325], [0.62, 8.605, 9.226], [5.592, 5.231, 4.84], [4.221, 6.6, 6.922], [1.238, 8.929, 3.235], [4.198, 1.69, 9.005], [0.855, 8.656, 6.089], [2.706, 7.22, 9.381], [2.829, 0.209, 0.654], [8.659, 8.175, 1.707], [5.419, 0.28, 7.01], [6.239, 3.834, 0.094], [8.416, 1.093, 3.045], [9.47, 6.055, 3.057], [7.872, 1.213, 5.644], [0.848, 1.169, 5.645], [6.167, 9.541, 4.059], [8.092, 2.261, 0.702], [3.892, 0.566, 2.64], [4.189, 4.682, 8.931], [9.483, 3.806, 1.801], [0.589, 5.898, 0.676], [6.983, 7.023, 3.331], [5.746, 1.045, 0.971], [9.181, 5.508, 6.402], [3.697, 2.779, 1.317], [7.603, 9.665, 9.659], [8.66, 8.811, 4.395], [6.076, 2.697, 4.083], [8.828, 6.925, 8.548], [4.62, 4.857, 2.293], [1.931, 2.141, 3.386], [6.851, 1.996, 8.387], [1.534, 5.812, 7.712], [3.18, 1.593, 6.37], [2.945, 9.595, 7.829], [7.545, 5.672, 1.263], [1.295, 3.85, 5.942], [4.383, 7.535, 3.296], [8.711, 4.335, 8.816], [1.582, 6.296, 5.051], [1.966, 4.774, 2.622]], "Si": [[4.083, 0.947, 7.577], [7.138, 8.244, 4.471], [8.381, 5.517, 7.808], [0.556, 5.151, 2.07], [8.242, 6.722, 2.222], [0.947, 5.366, 6.185], [4.135, 1.233, 0.854], [5.182, 3.609, 5.056], [7.028, 1.264, 9.866]]}}, "run_times": ["a learned potential's quench at 7 K/ps in LAMMPS, 4 melts to a run, 4 runs (398 to 401 atoms): 4,048 to 4,113 s each on 4 vCPUs (AMD EPYC).", "a learned potential's quench of 6 small cells in LAMMPS (77 atoms): 215 s on 4 vCPUs (AMD EPYC).", "r²SCAN relaxation, 6 runs (77 atoms): 14 to 59 s each on 16 vCPUs (AMD EPYC, Intel Xeon).", "r²SCAN single point, 6 runs (77 atoms): 7 to 14 s each on 16 vCPUs (AMD EPYC, Intel Xeon).", "HSE06 single point, 6 runs (77 atoms): 19 to 94 s each on 16 vCPUs (AMD EPYC, Intel Xeon)."]}